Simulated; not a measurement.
{"formula": "MnRh4Ga3", "space_group": "R-3m", "property": "orbital make-up of the electronic states", "method": {"name": "r²SCAN, with Löwdin's projections of the states", "program": "our DFT code", "known_error": "In our tests on 61 crystals, our DFT code and VASP agreed within 0.05 eV on a centre and 1 point on a share nine times in ten, but another choice of orbitals often changes a share by 10 to 60% of itself, and typically moves a centre by 0.1 eV, or by 0.3 for an early metal's d and 0.7 for a metal's p."}, "notes": ["Our DFT code projects the states on free atoms' orbitals, made orthogonal by Löwdin's method, and our own script averages over energy, so counts and shares are approximate.", "A shell's centre is the mean energy of the middle 80% of its filled states, over all its element's atoms, and its marks are the means around their 10% and 90% points. Its count includes its share of the bonds, so a formally empty shell has one too.", "Energies are from the Fermi level, and states are counted down to −12 eV, or −17 for Ga 4s and Ga 4p. A shell may have gaps between its marks, so its centre is a mean and needn't be a level. Weight in a distant band can pull a mark far out, and the centre too.", "Densities of states are of both spins, and are converged to about 5%, except beside narrow peaks and in dips. Those at the Fermi level are averaged over about 0.1 eV, so beside a steep edge they take in its tail.", "The rest of the states lies in shells that aren't named, such as most elements' outer s, or in no orbital, as between the atoms. Most metals' empty p shells aren't projected on, so their neighbours' counts and shares take in part of that weight.", "The remaining notes are on the crystal's structure and ground state.", "r²SCAN can give a metal moments that are too large, or that the real one lacks, and can choose the wrong order."], "caution": "The crystal's structure or ground state is in some doubt; see the notes after the results.", "values": {"filled_shells": {"Mn 3d": {"electrons_per_atom": 5.5, "centre_eV": -2.99, "lower_mark_eV": -4.9, "upper_mark_eV": -1.1}, "Rh 4d": {"electrons_per_atom": 8.4, "centre_eV": -2.9, "lower_mark_eV": -5.2, "upper_mark_eV": -1.2}, "Ga 4s": {"electrons_per_atom": 1.0, "centre_eV": -7.82, "lower_mark_eV": -9.7, "upper_mark_eV": -3.9}, "Ga 4p": {"electrons_per_atom": 2.1, "centre_eV": -4.34, "lower_mark_eV": -7.8, "upper_mark_eV": -1.5}}, "states_at_the_fermi_level_per_eV_per_atom": 0.17, "mean_states_per_eV_per_atom_in_ranges_from_the_fermi_level": {"−1.5 to 0 eV": 0.58, "−0.3 to 0 eV": 0.2, "0 to 0.3 eV": 0.17, "0 to 1.5 eV": 0.4}, "shares_at_the_fermi_level_percent": {"Rh 4d": 60, "Ga 4p": 18, "Mn 3d": 12, "Ga 4s": 3, "the rest": 7}, "states_at_the_fermi_level_per_eV_per_atom_of_its_element": {"Mn 3d": 0.16, "Rh 4d": 0.2, "Ga 4s": 0.012, "Ga 4p": 0.083}}, "structure": {"cell": {"a": 4.256, "c": 20.811}, "sites": [["Mn", "3a", 0, 0, 0], ["Rh", "6c", 0, 0, 0.1275], ["Rh", "6c", 0, 0, 0.378], ["Ga", "3b", 0, 0, 0.5], ["Ga", "6c", 0, 0, 0.2535]], "relaxed_in": "r²SCAN", "starting_structure": "a guess, made by putting other elements into another crystal's structure, and relaxing or resizing it with learned potentials"}, "ground_state": {"method": "r²SCAN", "program": "our DFT code", "energy_above_hull_meV_per_atom": 0, "magnetic_order": "ferromagnetic"}, "notes_on_the_results": {"notes": ["Within 1.5 eV of the Fermi level the density of states, per eV and atom and averaged over about 0.1 eV, is highest (1.12) at the lower end of that range. Within 1.5 eV of the Fermi level it is lowest (0.16) at +0.10 eV.", "The remaining notes are on the crystal's structure and ground state.", "Learned potentials relaxed some other structures of this formula and put them higher, and DFT didn't calculate them, so one may still be lower."]}, "run_times": {"this_property": ["Our DFT code, r²SCAN single point with density of states (8 atoms, 10×10×10 k-mesh, 18×18×18 k-mesh for the density of states, spin-polarised): 63 s on 16 vCPUs (AMD EPYC)."]}}